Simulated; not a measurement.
{"property": "nucleation of a metal on a surface: a small cluster, flat against heaped", "metal": "Zn", "atoms": 4, "substrate": "Si(100)-(2×1), with one H on each dimer atom", "series": ["Zn clusters on Si(100)-(2×1), with one H on each dimer atom, by the number of atoms", "Clusters of 4 atoms on Si(100)-(2×1), with one H on each dimer atom, by the metal", "Clusters of 4 Zn atoms, by the substrate"], "slab": "The slab was cut from the bulk crystal, with 7 atomic layers and an H-capped back. The lowest 2 layers and their H are held. Its cell has 80 atoms. This is the flat monohydride, whereas a wafer that was last cleaned in HF is rougher and richer in H.", "method": "Plane-wave PAW DFT, with a dipole correction, a 2×2 k-mesh shifted off Γ and 0.03 eV of Gaussian smearing, from which the energies are extrapolated to none. r²SCAN+rVV10 (cutoff 510 eV) chose the structures. PBEsol (510 eV) and rev-vdW-DF2 (510 eV) relaxed those again wherever they give a value, with no wider search. All are on r²SCAN+rVV10's lattice. HSE06+D3(BJ) (510 eV) gives single points on r²SCAN+rVV10's structures. In the DFT code each final energy had a search for lower electronic states with collinear spins, which doesn't try every magnetic order. There is no spin–orbit, zero-point or thermal term, and no vibrations were calculated. The free atom is in each method's lowest state, which needn't be the real atom's.", "search": "The learned potentials PET-MAD-S v1.6.0 and PET-OMat-S v1.0.0 (with D3) and a third one relaxed 582 random, grown and altered starts, some of them as deep as the lone adatom, and any that split or came within 4.3 Å of its periodic image was dropped. r²SCAN+rVV10 at 450 eV on a 1×1 k-mesh shifted off Γ began to relax 35 of their low structures, and went on with 12, of which 3 had the full settings. A potential also chose some of the relaxations' steps, but every structure here ends on DFT's own forces (at most 0.06 eV/Å, or 0.08 in the other relaxed methods).", "definitions": "A cluster is heaped if an atom sits on top of others, or stands over 1.2 Å above one and clearly further from the slab, so an upright one counts. Any other is called flat, and can be tilted, puckered or even three-dimensional. Either may be a saddle. One under which a bond of the slab has parted counts apart, as reacted. Reactions, alloying and defects weren't searched for. But for their difference, the energies are of the lower of flat and heaped, and a positive binding is a gain.", "known_errors": "This method missed our own marks against measurements. In r²SCAN+rVV10, dimers' binding on metals had a median error of 47% (0.09 eV; always guessing the measured median gives 34%), too strong in 6 of 14, with the right sign in 10 of 11 changes over 0.1 eV. Lone atoms' binding, nearly all on metals, had a median error of 26% (0.53 eV; always guessing the measured median gives 15%), too strong in 21 of 26, with the right sign in 48 of 62 changes over 0.1 eV. Whether the flat cluster of six is the lower gave the observed wetting in 50 of 59 pairs, and wrongly said 'wets' in 9 and 'does not wet' in 0, while guessing that metals alone are wetted gets 50. No nitride, silica or passivated face was among these. A search of twice the effort from another seed, on 25 random pairs of this sort, ended over 0.1 eV lower for 8 of 129 structures and as much higher for 1 (by at most 1.2 eV, or 11% of that one's binding against free atoms). It found 6 forms that the first hadn't, and missed 3. With a denser mesh (and a metal one layer thicker) or a wider sheet, the binding per atom of 12 clusters of four against free atoms moved by at most 0.09 eV (2%). Heaped less flat moved by at most 0.11 eV (10% of its mean size), but for one case whose new search missed the lowest heap, by 2.0 eV.", "doubts": ["Some of these results are doubtful; see the notes after them."], "energies_eV": {"heaped less flat, for the whole cluster (positive if flat is lower)": {"r²SCAN+rVV10": -0.07, "PBEsol": 0.12, "rev-vdW-DF2": -0.22, "HSE06+D3(BJ)": -0.03}, "binding per atom, against lone adatoms": {"r²SCAN+rVV10": 0.2, "PBEsol": 0.22, "rev-vdW-DF2": 0.08, "HSE06+D3(BJ)": 0.02}, "binding of the last atom, against a lone adatom": {"r²SCAN+rVV10": 0.23, "PBEsol": 0.28, "rev-vdW-DF2": 0.03}, "energy per atom over the bulk metal": {"r²SCAN+rVV10": 1.21, "PBEsol": 1.0, "rev-vdW-DF2": 0.87}, "binding per atom, against free atoms": {"r²SCAN+rVV10": 0.47, "PBEsol": 0.58, "rev-vdW-DF2": 0.24, "HSE06+D3(BJ)": 0.46}, "binding against two clusters, of 2 and 2 atoms": {"r²SCAN+rVV10": 0.35, "PBEsol": 0.38, "rev-vdW-DF2": 0.17, "HSE06+D3(BJ)": 0.21}}, "agreement_on_the_sign": {"heaped less flat, for the whole cluster (positive if flat is lower)": "the methods disagree", "binding per atom, against lone adatoms": "too close to tell, as a value is within 0.04 eV of zero"}, "structures_in_r²SCAN+rVV10": {"surface_cell_ang": [[10.87, 0.0], [0.0, 10.87]], "flat": {"shape": "a line", "raised_atoms": 0, "distances_between_neighbours_ang": [2.49, 2.55, 2.55], "each_atom's_nearest_in_the_slab_ang": ["Si 2.77, Si 2.77, H 2.96, H 2.96, H 3.09, H 3.09", "H 2.58, H 2.58, Si 2.90, Si 2.90", "Si 2.77, Si 2.77, H 2.95, H 2.95, H 3.10, H 3.10", "H 2.58, H 2.58, Si 2.90, Si 2.90"], "heights_over_the_clean_slab's_highest_atom_but_H_ang": [0.72, 0.63, 0.72, 0.63], "largest_move_of_a_slab_atom_but_H_ang": 0.11, "bader_charge_e": 0.4, "atoms'_Hirshfeld_moments_muB": [0.0, 0.0, 0.0, 0.0], "moment_of_the_cell_muB": 0.0, "highest_filled_and_lowest_empty_level_on_the_mesh_from_the_vacuum_eV": [-4.01, -3.58], "binding_within_the_cluster_lifted_off_and_frozen_eV": 0.17, "binding_of_that_frozen_cluster_to_the_slab_eV": 1.67, "distance_to_its_periodic_image_ang": 7.7, "atoms_from_its_middle_ang": ["Zn -2.68 -2.68 0.04", "Zn -0.88 -0.88 -0.04", "Zn 2.68 2.68 0.04", "Zn 0.88 0.88 -0.04"], "nearest_slab_atoms_ang": ["H -0.32 3.02 0.77", "H 3.02 -0.32 0.77", "H 0.30 -3.03 0.77", "H -3.03 0.30 0.77", "Si -1.29 -4.13 -1.87", "Si -4.13 -1.29 -1.87", "Si 4.11 1.27 -1.87", "Si 1.27 4.11 -1.87", "Si -0.60 3.29 -0.67", "Si 3.29 -0.60 -0.67", "Si -3.31 0.58 -0.67", "Si 0.58 -3.31 -0.67", "H 5.55 2.64 0.73", "H 2.64 5.55 0.73", "H -2.66 -5.56 0.73", "H -5.56 -2.66 0.73", "Si -1.45 1.43 -1.84", "Si 1.43 -1.45 -1.84", "Si -2.69 -2.69 -3.15", "Si 2.68 2.68 -3.15", "Si 5.87 2.28 -0.69", "Si 2.28 5.87 -0.69", "Si -0.01 -0.01 -3.10", "Si -2.29 -5.88 -0.69", "Si -5.88 -2.29 -0.69"]}, "heaped": {"shape": "planar", "raised_atoms": 1, "distances_between_neighbours_ang": [2.6, 2.63, 2.63, 2.64], "each_atom's_nearest_in_the_slab_ang": ["Si 2.89, Si 2.89, H 2.99, H 2.99, H 3.27, H 3.27", "H 2.67, H 2.67, Si 2.91, Si 2.91, Si 3.01, Si 3.01", "H 2.62, H 2.62, Si 2.86, Si 2.86, Si 2.98, Si 2.98", "H 2.87, H 2.87"], "heights_over_the_clean_slab's_highest_atom_but_H_ang": [0.86, 0.69, 0.47, 3.06], "largest_move_of_a_slab_atom_but_H_ang": 0.16, "bader_charge_e": 0.32, "atoms'_Hirshfeld_moments_muB": [0.0, 0.0, 0.0, 0.0], "moment_of_the_cell_muB": 0.0, "highest_filled_and_lowest_empty_level_on_the_mesh_from_the_vacuum_eV": [-4.67, -3.65], "binding_within_the_cluster_lifted_off_and_frozen_eV": 0.66, "binding_of_that_frozen_cluster_to_the_slab_eV": 1.24, "distance_to_its_periodic_image_ang": 8.1, "atoms_from_its_middle_ang": ["Zn 0.27 0.27 -0.41", "Zn -1.59 -1.59 -0.58", "Zn 2.08 2.08 -0.80", "Zn -0.76 -0.77 1.79"], "nearest_slab_atoms_ang": ["H 3.47 0.10 0.20", "H 0.10 3.48 0.20", "H 0.76 -2.62 0.20", "H -2.62 0.76 0.20", "Si 3.75 -0.20 -1.24", "Si -0.20 3.75 -1.24", "Si -1.04 1.88 -2.42", "Si 1.88 -1.04 -2.42", "Si -3.68 -0.85 -2.46", "Si -0.85 -3.68 -2.46", "Si 4.52 1.69 -2.46", "Si 1.69 4.53 -2.46", "Si -2.90 1.03 -1.25", "Si 1.03 -2.90 -1.25", "Si 0.43 0.43 -3.69", "Si 3.12 3.12 -3.75", "Si -2.26 -2.26 -3.74"]}}, "states_in_HSE06+D3(BJ)": {"flat": {"moment_of_the_cell_muB": 0.0, "highest_filled_and_lowest_empty_level_on_the_mesh_from_the_vacuum_eV": [-3.93, -3.34]}, "heaped": {"moment_of_the_cell_muB": 0.0, "highest_filled_and_lowest_empty_level_on_the_mesh_from_the_vacuum_eV": [-4.61, -3.39]}, "clean slab": {"band_edges_from_the_vacuum_on_a_2x2_mesh_through_Gamma_eV": [-5.43, -3.59]}, "D3's_part_of_heaped_less_flat_which_can_jump_with_coordination_eV": 0.21}, "lone_adatom": {"binding_against_the_free_atom_eV": {"r²SCAN+rVV10": 0.27, "PBEsol": 0.37, "rev-vdW-DF2": 0.16, "HSE06+D3(BJ)": 0.44}, "in_r²SCAN+rVV10": {"each_atom's_nearest_in_the_slab_ang": ["H 2.95, H 2.95, H 2.95, H 2.95, Si 2.98, Si 2.98"], "heights_over_the_clean_slab's_highest_atom_but_H_ang": [1.02], "largest_move_of_a_slab_atom_but_H_ang": 0.05, "bader_charge_e": 0.1, "atoms'_Hirshfeld_moments_muB": [0.0], "moment_of_the_cell_muB": 0.0, "highest_filled_and_lowest_empty_level_on_the_mesh_from_the_vacuum_eV": [-5.24, -3.57]}}, "free_atom's_unpaired_electrons": {"r²SCAN+rVV10": 0.0, "PBEsol": 0.0, "rev-vdW-DF2": 0.0, "HSE06+D3(BJ)": 0.0}, "bulk_metal_cohesive_energy_eV": {"r²SCAN+rVV10": 1.69, "PBEsol": 1.58, "rev-vdW-DF2": 1.1}, "clean_slab_in_r²SCAN+rVV10": {"band_edges_from_the_vacuum_on_a_2x2_mesh_through_Gamma_eV": [-5.19, -3.77]}, "other_runs": "Those of the lone adatom, the clean slab and the other references are in this pair's record of two atoms, and each smaller cluster's in its own.", "notes_on_the_results": {"doubts": ["The lone adatom is only metastable. A separate search found one that stretches or opens a bond of the surface, and is more strongly bound by 0.26 eV in r²SCAN+rVV10 (48% of its binding).", "The program questioned the state or energy of the lone adatom in HSE06+D3(BJ) (dispersion_reference_change)."]}, "run_times": ["relaxations with a learned potential, and not DFT, 5 runs (84 atoms): 1 to 17 s each on one shared H100.", "search for a cluster's structures on the learned potential PET-MAD-S v1.6.0 (84 atoms): 671 s on 8 vCPUs (AMD EPYC).", "search for a cluster's structures on the learned potential PET-OMat-S v1.0.0 (84 atoms): 204 s on 8 vCPUs (Intel Xeon).", "r²SCAN+rVV10 points of a first look at a cluster, in the DFT code, 7 runs (84 atoms): 10 to 12 s each on one H100.", "r²SCAN+rVV10 points of a first look at a cluster (first steps chosen on PET-MAD-S v1.6.0, corrected to them), in the DFT code, 17 runs (84 atoms): 16 to 30 s each on one H100.", "r²SCAN+rVV10 points of a first look at a cluster (first steps chosen on PET-OMat-S v1.0.0, corrected to them), in the DFT code, 11 runs (84 atoms): 16 to 26 s each on one H100.", "r²SCAN+rVV10 points that relax a cluster (first steps chosen on PET-MAD-S v1.6.0, corrected to them), in the DFT code, 5 runs (84 atoms): 16 to 26 s each on one H100.", "r²SCAN+rVV10 points that relax a cluster (first steps chosen on PET-OMat-S v1.0.0, corrected to them), in the DFT code, 6 runs (84 atoms): 19 to 34 s each on one H100.", "r²SCAN+rVV10 points that relax a cluster, in the DFT code (84 atoms): 12 s on one H100.", "r²SCAN+rVV10 points that relax a cluster, with the search for lower states (first steps chosen on PET-MAD-S v1.6.0, corrected to them), in the DFT code, 2 runs (84 atoms): 24 to 25 s each on one H100.", "r²SCAN+rVV10 points that relax a cluster, with the search for lower states (first steps chosen on PET-OMat-S v1.0.0, corrected to them), in the DFT code (84 atoms): 21 s on one H100.", "search for a cluster's structures at the lone adatom's depth, on the learned potential PET-MAD-S v1.6.0, 2 runs (84 atoms): 95 to 178 s each on 16 vCPUs (AMD EPYC, Intel Xeon).", "search for a cluster's structures at the lone adatom's depth, on the learned potential PET-OMat-S v1.0.0, 2 runs (84 atoms): 77 to 111 s each on 16 vCPUs (AMD EPYC, Intel Xeon).", "PBEsol points that relax a cluster, with the search for lower states (first steps chosen on PET-MAD-S v1.6.0, corrected to them), in the DFT code (84 atoms): 20 s on one H100.", "rev-vdW-DF2 points that relax a cluster, with the search for lower states (first steps chosen on PET-MAD-S v1.6.0, corrected to them), in the DFT code (84 atoms): 24 s on one H100.", "HSE06+D3(BJ) single point of a cluster on its slab, with the search for lower states, in the DFT code, 2 runs (84 atoms): 28 to 30 s each on one H100.", "r²SCAN+rVV10 single points of a cluster lifted off its slab, with the search for lower states, in the DFT code, 2 runs (4 atoms): 10 to 11 s each on one H100.", "PBEsol points that relax a cluster, with the search for lower states (first steps chosen on PET-OMat-S v1.0.0, corrected to them), in the DFT code (84 atoms): 19 s on one H100.", "rev-vdW-DF2 points that relax a cluster, with the search for lower states (first steps chosen on PET-OMat-S v1.0.0, corrected to them), in the DFT code (84 atoms): 30 s on one H100."]}